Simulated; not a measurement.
{"reaction": "Ir(hfac)(CO) + CH3OH → IrH(CH3O)(hfac)(CO)", "what": "Oxidative addition in the gas: the metal inserts into the O–H bond of CH3OH.", "abbreviations": {"hfac": "hexafluoroacetylacetonate, C5HO2F6"}, "about": "One reaction of two uncharged molecules in the gas. The first is a precursor for atomic layer or chemical vapour deposition, a fragment of one or the product of its earlier exchanges, and the other a co-reactant, etchant, by-product or radical that it may meet. Such reactions run where doses overlap, and are only analogues of those on a surface. The reaction was listed by rule, so the same pair may react faster in another way, and its molecules may never have been made. Each is taken as a monomer, though some, such as BH3 and many of Al's, dimerise. Formulas show which atoms are joined, and no multiple bonds.", "method": {"program": "PySCF 2.15.1, in Gaussian basis sets with density fitting. Elements beyond Kr have scalar-relativistic core potentials, and lighter ones no relativity.", "search": "The learned potential OrbMol-v2 searched each molecule's shapes, conformers and spins. It sought the path from random guesses with the bonds half made, and by drawing the free molecules together, and followed each saddle down on both sides. Isomers of one complex are taken to interconvert freely.", "structures": "The lowest few forms of each molecule and the lowest path's saddles were relaxed in ωB97X-D3(BJ), in def2-TZVP with def2-SVP on C and H. So were that path's intermediates, and the reactants' complex and the deepest one where the potential binds them by over 34 kJ/mol, in one whole spin. That functional also gave the harmonic vibrations (by finite differences), the dipoles, the Mayer bond orders and the Hirshfeld charges, whose free atoms are spherical, spin-restricted Hartree–Fock ones.", "energies": "Single points on those structures in def2-TZVPD, with no counterpoise correction. ωB97M-V is the main method, and each molecule has the spin that is lowest in it. Open shells are unrestricted, and so is a singlet saddle, pair's complex or molecule with a partly filled d shell, where ωB97X-D3(BJ) finds that lower. Those states were tested for stability only in that functional, from which the others start. The d⁰ molecules of Cr, Ru and Os were tested too, unless a doubt says otherwise, but are taken as open shells only where all four functionals prefer that by 8 kJ/mol or more, since exact exchange favours it. Other singlet molecules are restricted and untested. r²SCAN has no exact exchange, and usually puts barriers too low. Spin–orbit coupling is left out, but for the levels of free O, OH and halogen atoms, which are from separate first-order PBE0 runs in our DFT code.", "thermal_terms": "Ideal gases at 1 bar, of rigid rotors with unscaled harmonic vibrations, each in one conformer. The entropy of modes under about 100 cm⁻¹ is damped by Grimme's formula. All the methods share these terms.", "rates": "Transition-state theory from the free reactants over each saddle, with Eckart's tunnelling. That is in series with their meeting, as hard spheres 5 Å across, and with the products' parting, by detailed balance with such a meeting (or for a single product, with its falling apart at kT/h). They're forward rates, in the limit of high pressure, with any complex in a steady state. An error of 10 kJ/mol changes one eightfold at 300 °C. The shared entropies' error can be tenfold too, and isn't in the spread."}, "known_errors": ["Against measurements on small molecules, ωB97M-V missed three of our five marks. Its reaction enthalpies are off by 7 kJ/mol on average (8%) in 27 cases with no transition metal, which passed, and by 20 (24%) in 14 with one, which missed. Its 16 rates of abstraction are off threefold on average, which passed. Its 12 other rates are off twentyfold, and their changes between like cases by 106%, which missed. The worst are its only two of transition metals: Ti(NMe2)4 with NH3 is ten million times too slow, for no known reason, and Fe(CO)4 with H2, which changes spin, 20,000 times too fast. Its 20 activation energies are off by 7 kJ/mol (42%), which missed. In that order CCSD(T), which lacks that Ti case, is off by 6%, 16%, elevenfold, eightfold and 21%. Four more cases have no calculated rate. Nearly all the rates are of silanes and germanes, and none is of Mo, W, Ru, Rh or Ir, nor of an exchange between centres, a silylation, an addition to an oxo or a transfer of O.", "In 47 random cases with a rate, most of them small, a separate search from other random starts gave one over ten times higher in 1 (2%), by 300,000 times, and over ten times lower in 2.", "DFT refines only the potential's lowest saddle for a stage, unless that fails. "], "molecules": {"Ir(hfac)(CO)": {"spin": "singlet", "charges_e": ["Ir +0.16"], "dipole_D": 1.16, "symmetry_number": 1}, "CH3OH": {"spin": "singlet", "reacting_bonds": ["O–H 0.96 Å, order 0.98"], "charges_e": ["O -0.26"], "dipole_D": 1.78, "symmetry_number": 1}, "IrH(CH3O)(hfac)(CO)": {"spin": "singlet", "reacting_bonds": ["Ir–O 1.92 Å, order 0.89", "Ir–H 1.53 Å, order 0.95"], "charges_e": ["Ir +0.32"], "dipole_D": 1.39, "symmetry_number": 1}}, "the_parted_bond_in_the_product": "O–H 2.84 Å, order 0.04", "reaction_enthalpy_at_298_K_kJ_mol": {"ωB97M-V": -124.2, "PW6B95-D3(BJ)": -116.5, "PBE0-D3(BJ)": -125.1, "r²SCAN-D4": -146.8, "range": "30.3 kJ/mol, 24% of their mean size", "signs": "agree"}, "of_which_zero_point_kJ_mol": -0.8, "reaction_entropy_at_298_K_J_mol_K": -168.4, "ωB97M-V_reaction_free_energy_at_1_bar_kJ_mol": {"100 °C": -60.8, "200 °C": -43.3, "300 °C": -26.1, "400 °C": -8.9}, "paths": [{"whole_spin": "singlet", "tries": 264, "path": "The lowest found. A lower one may exist.", "stages": [{"saddle_between": "the reactants' complex and the product, by descents on the potential, whose saddle is like this one", "imaginary_mode_cm-1": "1175i", "enthalpy_over_the_free_reactants_at_298_K_kJ_mol": {"ωB97M-V": -50.5, "PW6B95-D3(BJ)": -48.6, "PBE0-D3(BJ)": -58.4, "r²SCAN-D4": -80.0, "range": "31.4 kJ/mol, 53% of their mean size", "signs": "agree"}, "of_which_zero_point_kJ_mol": -5.2, "entropy_at_298_K_J_mol_K": -174.0, "parting": ["O–H 1.42 Å, order 0.29"], "forming": ["Ir–O 2.03 Å, order 0.66", "Ir–H 1.60 Å, order 0.72"], "charge_on_the_first_reactants_atoms_e": 0.03, "structure_Å": "Ir 0.00 0.00 0.00; C -1.78 0.43 -0.13; O -2.89 0.70 -0.24; O 2.00 -0.44 0.13; C 2.68 -1.02 -0.77; C 2.27 -1.40 -2.05; H 2.99 -1.88 -2.71; C 0.98 -1.16 -2.53; O 0.00 -0.64 -1.93; C 0.63 -1.54 -3.98; F -0.42 -2.37 -4.01; F 1.65 -2.16 -4.61; F 0.32 -0.44 -4.68; C 4.13 -1.28 -0.33; F 4.85 -1.89 -1.29; F 4.74 -0.12 -0.04; F 4.15 -2.06 0.76; C -0.72 1.37 2.56; H -1.72 0.90 2.60; H -0.82 2.34 2.04; H -0.39 1.56 3.59; O 0.24 0.54 1.94; H -0.30 -0.67 1.42"}], "lowest_complexes_found": [{"what": "the reactants' complex", "enthalpy_over_the_free_reactants_at_298_K_kJ_mol": {"ωB97M-V": -152.2, "PW6B95-D3(BJ)": -148.2, "PBE0-D3(BJ)": -151.0, "r²SCAN-D4": -157.7, "range": "9.5 kJ/mol, 6% of their mean size", "signs": "agree"}, "entropy_at_298_K_J_mol_K": -166.9, "parting": ["O–H 0.97 Å, order 0.93"], "forming": ["Ir–O 2.10 Å, order 0.42", "Ir–H 2.51 Å, order 0.00"], "charge_on_the_first_reactants_atoms_e": -0.27}]}], "rates": {"°C": [100, 200, 300, 400], "log10_rate_constant_cm3_per_molecule_and_s": {"ωB97M-V": [-9.4, -10.0, -10.7, -11.2], "PW6B95-D3(BJ)": [-9.5, -10.1, -10.8, -11.4], "PBE0-D3(BJ)": [-9.4, -9.5, -10.0, -10.6], "r²SCAN-D4": [-9.4, -9.3, -9.3, -9.4], "range": [0.1, 0.8, 1.5, 2.0]}, "ωB97M-V_log10_chance_per_collision": [-0.1, -0.6, -1.4, -2.0], "ωB97M-V_limited_at_300_°C_by": "a saddle", "ωB97M-V_tunnelling_factor_at_the_highest_saddle": [1.0, 1.0, 1.0, 1.0]}, "doubts": ["A single product has to lose its energy in collisions, so at a reactor's low pressure the rate can be far lower, or the product may fall apart in another way.", "Some of these results are doubtful; see the notes after them."], "notes_on_the_results": {"doubts": ["Its highest saddle lies below the free reactants in electronic energy, where transition-state theory overstates the rate. No barrier was sought on the way into the complex before it."]}, "run_times": ["search over shapes, conformers and spins, with the learned potential OrbMol-v2, 3 runs (6 to 23 atoms): 12 to 166 s each on 4 vCPUs (AMD EPYC).", "ωB97X-D3(BJ) relaxations and vibrations, and single points in four functionals, in PySCF (17 atoms): 5,385 s on 16 vCPUs (Intel Xeon).", "ωB97X-D3(BJ) relaxations and vibrations, and single points in four functionals, in PySCF (6 atoms): 31 s on 4 vCPUs (AMD EPYC).", "ωB97X-D3(BJ) relaxations and vibrations, and single points in four functionals, in PySCF (23 atoms): 4,985 s on 32 vCPUs (AMD EPYC).", "search for a reaction's path, with the learned potential OrbMol-v2, 3 runs (23 atoms): 702 to 972 s each on 16 vCPUs (AMD EPYC).", "ωB97X-D3(BJ) saddle search and vibrations, and single points in four functionals, in PySCF (23 atoms): 3,549 s on 32 vCPUs (AMD EPYC).", "ωB97X-D3(BJ) relaxation of a complex, its vibrations, and single points in four functionals, in PySCF (23 atoms): 3,575 s on 32 vCPUs (AMD EPYC)."]}